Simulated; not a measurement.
{"capacitor": "A film of wurtzite Al₀.₆₇Sc₀.₃₃N (0001), 8 cation planes thick, at the polar bulk's lattice, between V-ended VN(111) electrodes", "model": "It's a periodic stack at 0 K, which starts as one domain with abrupt, coherent interfaces, though the search may move their outermost anions. One slab of the electrode joins the film's top to the next image's bottom, which shorts the capacitor. The cell's area is 27.6 Å², each plane has 3 of the film's cations, and the electrodes are strained onto it. The alloy is one ordered arrangement, with the same composition in every layer, and its rarer cations in zigzag chains of neighbours across the film, so its gap can differ from a random alloy's. Unless a change is named, the film starts stoichiometric, in whole bilayers. Polarisation is counted from the flat, layered form's, so it points to the metal-polar face.", "method": "Plane-wave PAW DFT in VASP 6.6.1 at 520 eV, with 6 irreducible k-points, Gaussian smearing of 0.15 eV and no spin. For each face the learned potential PET-MAD proposed structures, from a basin-hopping search of the registry and the outermost atoms' places, at one orientation of the electrode. Where it found several low ones, they were ranked by three DFT steps each, in a film of 6 cation planes whose middle was held as in the bulk. The whole stack's atoms and its third cell vector were then relaxed in r²SCAN+rVV10, with PET-MAD proposing the steps. Every other method is a single point on that structure. A barrier is the distance from the Fermi level to the film's band edge, extrapolated to its outermost cations along the straight line of the electrostatic potential at its middle's atoms, whose slope is the field. In a polar (001) fluorite that line is fitted with a tail from each face, which falls to 31% a plane, so its field is the one that the middle would have without the faces' distortions. r²SCAN+rVV10's edges are those of a crystal that repeats the film's middle, on a Γ-centred mesh and without spin–orbit coupling. Each other method's edges are those, moved by its difference from r²SCAN+rVV10 in the bulk. r²SCAN+rVV10, PBEsol, LDA and RPBE, whose gaps are too small, are each self-consistent in the whole stack. The values with HSE06's edges keep r²SCAN+rVV10's potential and Fermi level in the stack. Here HSE06 is also self-consistent in the whole stack, electrode included, on a coarser mesh of 2 irreducible k-points. Its difference from r²SCAN+rVV10 on that mesh is added to r²SCAN+rVV10's values on the usual one. A hybrid isn't reliable in metals, so neither HSE06 value is a reference for the other. As a second code, Quantum ESPRESSO 7.5 repeats PBEsol on the same structure and k-points, with PseudoDojo's norm-conserving pseudopotentials at 84 Ry.", "known_errors": "These ideal interfaces miss our marks against measured ones, which are rough, oxidised and full of defects. Our 52 barriers with HSE06's edges are a mean of 0.6 eV (28%) off, counting three that we couldn't calculate as wholly wrong, and their changes between electrodes 0.47 eV (94%), with 71% of signs right. In GaN the Fermi level always came out too near the valence band, by up to 1.2 eV. In our own tests, HSE06 in the whole stack differed from its edges alone by a mean of 0.15 eV, and by up to 0.7 (25%). An electrode twice as thick moved two stacks' barriers by up to 0.07 eV (3%), and Quantum ESPRESSO matched VASP's PBEsol barriers to a mean of 0.01 eV (under 1%). Faces of nearly the same energy can have very different barriers, and the search can miss a lower one. Between HfO₂, Hf₀.₅Zr₀.₅O₂ and ZrO₂ on one electrode, beyond the usual shift between those films, 30% of the barriers differed by over 0.25 eV (14% of their mean), and the worst by 2.5 eV, which can reverse the change on switching. So such a difference may come from the face that was found, and not from the film or electrode.", "numerical_checks": "The relaxation took 21 DFT points, and left a largest force of 0.024 eV/Å. A single point with spin ended with moments of up to 1.18 µB, on V, and an energy 0.480 eV a cell lower. A finer k-mesh moves PBEsol's barriers by up to 0.004 eV (0.1% of its gap), and the voltage across the film from 0.696 to 0.703 V (by 1%). Spin moves r²SCAN+rVV10's barriers by up to 0.038 eV (1.2% of its gap), and the voltage across the film from 0.800 to 0.876 V (by 9%).", "the_film's_bulk": {"lattice": "stress-free", "atoms_in_its_cell": 12, "that_cell's_r²SCAN+rVV10_edges_A": [5.636, 5.657, 4.96], "angles_deg": [90.0, 90.0, 119.9], "gaps_eV": {"r²SCAN+rVV10": 3.28, "PBEsol": 2.8, "LDA": 2.75, "RPBE": 2.94, "TASK": 3.93, "HSE06": 4.2}, "the_polar_phase's_r²SCAN+rVV10_polarisation_across_the_film_uC_per_cm2": 106.3, "its_PBEsol_optical_permittivity": 5.7}, "the_electrodes": {"crystal": "rock-salt VN", "face": "V-ended VN(111)", "r²SCAN+rVV10_bulk_a_b_c_A": [4.097, 4.097, 4.097], "principal_strains_to_fit_the_film_percent": [-2.3, -2.7], "atomic_planes": 9, "atoms_in_its_first_plane": {"V": 4}}, "outcome_polarised_upwards": "It stays polar, with 104% of the bulk's polarisation across its middle.", "barriers_at_the_bottom_and_top_eV": {"HSE06's edges on r²SCAN+rVV10's line-up": {"for_electrons": [1.11, 1.91], "for_holes": [3.12, 2.32]}, "r²SCAN+rVV10": {"for_electrons": [0.78, 1.58], "for_holes": [2.55, 1.75]}, "PBEsol": {"for_electrons": [0.58, 1.28], "for_holes": [2.25, 1.56]}, "LDA": {"for_electrons": [0.56, 1.23], "for_holes": [2.23, 1.56]}, "RPBE": {"for_electrons": [0.67, 1.4], "for_holes": [2.31, 1.58]}, "HSE06 in the whole stack": {"for_electrons": [1.2, 2.03], "for_holes": [3.03, 2.21]}, "PBEsol in Quantum ESPRESSO": {"for_electrons": [0.59, 1.29], "for_holes": [2.26, 1.56]}}, "upward_field_in_the_film_MV_per_cm": {"r²SCAN+rVV10": 4.6, "PBEsol": 4.0, "LDA": 3.8, "RPBE": 4.2, "HSE06 in the whole stack": 4.7, "PBEsol in Quantum ESPRESSO": 4.0}, "barriers_on_the_coarser_mesh_eV": {"r²SCAN+rVV10": {"for_electrons": [0.84, 1.63], "for_holes": [2.49, 1.69]}, "HSE06": {"for_electrons": [1.26, 2.09], "for_holes": [2.97, 2.15]}}, "notes_on_the_results": {"doubts": ["In this stack, the bottom electrode's plane 1, counted from the film, slid over the next by 1.6 Å, out of its crystal's stacking."]}, "run_times": ["search for an interface's structure with the learned potential PET-MAD, 2 runs (60 atoms): 199 to 247 s each on 32 vCPUs (AMD EPYC, Intel Xeon).", "first relaxation of a capacitor with the learned potential PET-MAD, 6 runs (72 to 84 atoms): 16 to 43 s each on 8 vCPUs (AMD EPYC, Intel Xeon).", "PBEsol single points of a capacitor, and of a crystal that repeats its film's middle, in Quantum ESPRESSO (84 atoms): 1,367 s on 32 vCPUs (AMD EPYC)."]}